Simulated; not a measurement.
{"property": "nucleation of a metal on a surface: a small cluster, flat against heaped", "metal": "In", "atoms": 2, "substrate": "bare GaAs(110)", "series": ["In clusters on bare GaAs(110), by the number of atoms", "Clusters of 2 atoms on bare GaAs(110), by the metal", "Clusters of 2 In atoms, by the substrate"], "slab": "The slab was cut from the bulk crystal, with 5 atomic layers and a bare, relaxed back. The lowest 2 are held. Its cell has 60 atoms.", "method": "Plane-wave PAW DFT, with a dipole correction, a 2×2 k-mesh shifted off Γ and 0.03 eV of Gaussian smearing, from which the energies are extrapolated to none. r²SCAN+rVV10 (cutoff 450 eV) chose the structures. PBEsol (420 eV) and rev-vdW-DF2 (420 eV) relaxed those again wherever they give a value, with no wider search. All are on r²SCAN+rVV10's lattice. HSE06+D3(BJ) (420 eV) gives single points on r²SCAN+rVV10's structures. In the DFT code each final energy had a search for lower electronic states with collinear spins, which doesn't try every magnetic order. There is no spin–orbit, zero-point or thermal term, and no vibrations were calculated. The free atom is in each method's lowest state, which needn't be the real atom's.", "search": "The learned potentials PET-MAD-S v1.6.0 and PET-OMat-S v1.0.0 (with D3) and a third one relaxed 366 random, grown and altered starts, and any that split or came within 4.3 Å of its periodic image was dropped. r²SCAN+rVV10 at 450 eV on a 1×1 k-mesh shifted off Γ began to relax 8 of their low structures, and went on with 4, of which 2 had the full settings. A potential also chose some of the relaxations' steps, but every structure here ends on DFT's own forces (at most 0.06 eV/Å, or 0.08 in the other relaxed methods).", "definitions": "A cluster is heaped if an atom sits on top of others, or stands over 1.2 Å above one and clearly further from the slab, so an upright one counts. Any other is called flat, and can be tilted, puckered or even three-dimensional. Either may be a saddle. One under which a bond of the slab has parted counts apart, as reacted. Reactions, alloying and defects weren't searched for. But for their difference, the energies are of the lower of flat and heaped, and a positive binding is a gain.", "known_errors": "This method missed our own marks against measurements. In r²SCAN+rVV10, dimers' binding on metals had a median error of 47% (0.09 eV; always guessing the measured median gives 34%), too strong in 6 of 14, with the right sign in 10 of 11 changes over 0.1 eV. Lone atoms' binding, nearly all on metals, had a median error of 26% (0.53 eV; always guessing the measured median gives 15%), too strong in 21 of 26, with the right sign in 48 of 62 changes over 0.1 eV. Whether the flat cluster of six is the lower gave the observed wetting in 50 of 59 pairs, and wrongly said 'wets' in 9 and 'does not wet' in 0, while guessing that metals alone are wetted gets 50. No nitride, silica or passivated face was among these. A search of twice the effort from another seed, on 25 random pairs of this sort, ended over 0.1 eV lower for 8 of 129 structures and as much higher for 1 (by at most 1.2 eV, or 11% of that one's binding against free atoms). It found 6 forms that the first hadn't, and missed 3. With a denser mesh (and a metal one layer thicker) or a wider sheet, the binding per atom of 12 clusters of four against free atoms moved by at most 0.09 eV (2%). Heaped less flat moved by at most 0.11 eV (10% of its mean size), but for one case whose new search missed the lowest heap, by 2.0 eV.", "doubts": ["Some of these results are doubtful; see the notes after them."], "note": "Its flat form's atoms differ in height by 1.1 Å, so that form isn't a level layer.", "energies_eV": {"binding per atom, against lone adatoms": {"r²SCAN+rVV10": 0.13, "PBEsol": 0.19, "rev-vdW-DF2": 0.15, "HSE06+D3(BJ)": 0.11}, "binding of the last atom, against a lone adatom": {"r²SCAN+rVV10": 0.25, "PBEsol": 0.37, "rev-vdW-DF2": 0.31, "HSE06+D3(BJ)": 0.23}, "binding per atom, against free atoms": {"r²SCAN+rVV10": 2.2, "PBEsol": 2.26, "rev-vdW-DF2": 2.07, "HSE06+D3(BJ)": 2.24}}, "agreement_on_the_sign": {"binding per atom, against lone adatoms": "all 4 methods agree"}, "forms_not_found": {"heaped": "The potentials' search gave no heaped structure, so DFT tried none."}, "structures_in_r²SCAN+rVV10": {"surface_cell_ang": [[11.98, 0.0], [0.0, 11.3]], "flat": {"shape": "a line", "raised_atoms": 0, "distances_between_neighbours_ang": [3.57], "each_atom's_nearest_in_the_slab_ang": ["Ga 2.98, As 2.98, As 3.05", "Ga 2.77, Ga 2.87, As 2.98"], "heights_over_the_clean_slab's_highest_atom_but_H_ang": [2.2, 1.09], "largest_move_of_a_slab_atom_but_H_ang": 0.55, "bader_charge_e": 0.77, "atoms'_Hirshfeld_moments_muB": [0.0, 0.0], "moment_of_the_cell_muB": 0.0, "highest_filled_and_lowest_empty_level_on_the_mesh_from_the_vacuum_eV": [-4.62, -3.4], "binding_within_the_cluster_lifted_off_and_frozen_eV": 1.18, "binding_of_that_frozen_cluster_to_the_slab_eV": 3.21, "distance_to_its_periodic_image_ang": 8.7, "atoms_from_its_middle_ang": ["In 0.93 1.42 0.55", "In -0.93 -1.42 -0.55"], "nearest_slab_atoms_ang": ["Ga -2.89 0.06 -1.84", "Ga 1.03 0.02 -2.07", "As -0.92 -4.14 -1.74", "As -0.90 1.58 -1.79", "As 3.02 1.42 -1.67"]}}, "states_in_HSE06+D3(BJ)": {"flat": {"moment_of_the_cell_muB": 0.0, "highest_filled_and_lowest_empty_level_on_the_mesh_from_the_vacuum_eV": [-4.64, -3.17]}, "clean slab": {"band_edges_from_the_vacuum_on_a_2x2_mesh_through_Gamma_eV": [-5.33, -4.0]}}, "lone_adatom": {"binding_against_the_free_atom_eV": {"r²SCAN+rVV10": 2.07, "PBEsol": 2.08, "rev-vdW-DF2": 1.91, "HSE06+D3(BJ)": 2.13}, "in_r²SCAN+rVV10": {"each_atom's_nearest_in_the_slab_ang": ["Ga 2.87, As 3.09, As 3.11"], "heights_over_the_clean_slab's_highest_atom_but_H_ang": [1.41], "largest_move_of_a_slab_atom_but_H_ang": 0.46, "bader_charge_e": 0.41, "atoms'_Hirshfeld_moments_muB": [0.4], "moment_of_the_cell_muB": 1.0, "highest_filled_and_lowest_empty_level_on_the_mesh_from_the_vacuum_eV": [-4.45, -3.71]}}, "free_atom's_unpaired_electrons": {"r²SCAN+rVV10": 1.0, "PBEsol": 1.0, "rev-vdW-DF2": 1.0, "HSE06+D3(BJ)": 1.0}, "clean_slab_in_r²SCAN+rVV10": {"band_edges_from_the_vacuum_on_a_2x2_mesh_through_Gamma_eV": [-5.17, -4.16]}, "notes_on_the_results": {"doubts": ["The program questioned the state or energy of the lone adatom in HSE06+D3(BJ) (dispersion_reference_change)."]}, "run_times": ["relaxations with a learned potential, and not DFT, 5 runs (61 to 62 atoms): 1 to 8 s each on one shared H100.", "search for a cluster's structures on the learned potential PET-MAD-S v1.6.0, 2 runs (61 to 62 atoms): 82 to 232 s each on 8 vCPUs (AMD EPYC, Intel Xeon).", "search for a cluster's structures on the learned potential PET-OMat-S v1.0.0, 2 runs (61 to 62 atoms): 160 to 292 s each on 8 vCPUs (AMD EPYC).", "r²SCAN+rVV10 points of a first look at a cluster, in the DFT code, 8 runs (61 to 62 atoms): 77 to 254 s each on 8 vCPUs (AMD EPYC, AMD EPYC 9755, Intel Xeon).", "r²SCAN+rVV10 points of a first look at a cluster (first steps chosen on PET-MAD-S v1.6.0, corrected to them), in the DFT code, 3 runs (61 to 62 atoms): 204 to 214 s each on 8 vCPUs (AMD EPYC 9755, Intel Xeon).", "r²SCAN+rVV10 points of a first look at a cluster (first steps chosen on PET-OMat-S v1.0.0, corrected to them), in the DFT code, 2 runs (61 to 62 atoms): 149 to 159 s each on 8 vCPUs (AMD EPYC 9755).", "r²SCAN+rVV10 points that relax a cluster, in the DFT code (62 atoms): 29 s on 8 vCPUs (AMD EPYC).", "r²SCAN+rVV10 points that relax a cluster, with the search for lower states, in the DFT code, 3 runs (61 to 62 atoms): 263 to 349 s each on 16 vCPUs (AMD EPYC).", "PBEsol points that relax a cluster, with the search for lower states, in the DFT code (62 atoms): 152 s on 16 vCPUs (Intel Xeon).", "rev-vdW-DF2 points that relax a cluster, with the search for lower states, in the DFT code (62 atoms): 266 s on 16 vCPUs (Intel Xeon).", "HSE06+D3(BJ) single point of a cluster on its slab, with the search for lower states, in the DFT code, 2 runs (61 to 62 atoms): 739 to 1,375 s each on 32 vCPUs (AMD EPYC, AMD EPYC 9755).", "r²SCAN+rVV10 single points of a cluster lifted off its slab, with the search for lower states, in the DFT code (2 atoms): 81 s on 8 vCPUs (AMD EPYC).", "r²SCAN+rVV10 relaxation of a clean slab (60 atoms): 111 s on 16 vCPUs (AMD EPYC).", "test of whether clusters break a slab's bonds, on the learned potential PET-MAD-S v1.6.0 (64 atoms): 93 s on 4 vCPUs (Intel Xeon).", "test of whether clusters break a slab's bonds, on the learned potential PET-OMat-S v1.0.0 (64 atoms): 73 s on 4 vCPUs (Intel Xeon).", "drawing of a cluster's random starts, 14 runs (61 to 66 atoms): 2 to 5 s each on 4 vCPUs (AMD EPYC, Intel Xeon).", "r²SCAN+rVV10 points that relax a cluster (first steps chosen on PET-OMat-S v1.0.0, corrected to them), in the DFT code (61 atoms): 179 s on 8 vCPUs (AMD EPYC).", "r²SCAN+rVV10 points that relax a cluster, with the search for lower states (first steps chosen on PET-OMat-S v1.0.0, corrected to them), in the DFT code (61 atoms): 422 s on 16 vCPUs (Intel Xeon).", "PBEsol relaxation of a clean slab, 2 runs (60 atoms): 14 to 120 s each on 16 vCPUs (AMD EPYC).", "PBEsol points that relax a cluster, with the search for lower states (first steps chosen on PET-OMat-S v1.0.0, corrected to them), in the DFT code (61 atoms): 180 s on 16 vCPUs (AMD EPYC).", "rev-vdW-DF2 relaxation of a clean slab, 2 runs (60 atoms): 21 to 249 s each on 16 vCPUs (AMD EPYC, Intel Xeon).", "rev-vdW-DF2 points that relax a cluster, with the search for lower states (first steps chosen on PET-OMat-S v1.0.0, corrected to them), in the DFT code (61 atoms): 183 s on 16 vCPUs (AMD EPYC).", "r²SCAN+rVV10 single point of a clean slab, with the search for lower states, in the DFT code (60 atoms): 86 s on 16 vCPUs (AMD EPYC).", "r²SCAN+rVV10 states of a free atom in the DFT code (1 atoms): 169 s on 8 vCPUs (AMD EPYC).", "r²SCAN+rVV10 single point of a clean slab, for its band edges, in the DFT code (60 atoms): 9 s on one H200.", "PBEsol single point of a clean slab, with the search for lower states, in the DFT code (60 atoms): 54 s on 16 vCPUs (AMD EPYC).", "PBEsol states of a free atom in the DFT code (1 atoms): 49 s on 8 vCPUs (AMD EPYC).", "rev-vdW-DF2 single point of a clean slab, with the search for lower states, in the DFT code (60 atoms): 70 s on 16 vCPUs (AMD EPYC).", "rev-vdW-DF2 states of a free atom in the DFT code (1 atoms): 131 s on 8 vCPUs (AMD EPYC).", "HSE06+D3(BJ) single point of a clean slab, with the search for lower states, in the DFT code (60 atoms): 43 s on one H200.", "HSE06+D3(BJ) states of a free atom in the DFT code (1 atoms): 73 s on 8 vCPUs (AMD EPYC).", "HSE06+D3(BJ) single point of a clean slab, for its band edges, in the DFT code (60 atoms): 15 s on one H200."]}